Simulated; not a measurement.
{"formula": "Ta4VTe4", "space_group": "Pbam", "property": "magnetic ground state among collinear orders", "method": {"name": "r²SCAN+rVV10", "program": "dft", "known_error": "On metals of V to Ni other than oxides and halides in our tests, it told rightly whether a magnet has a net moment or is an antiferromagnet in 82 of 96, made strong magnets' net moments 14% too large on average, and gave moments to 13 of 22 that have no magnetic order. Its competing phases and elements may have used any of our builds. Put on one zero, their energies agreed within 0.13 meV per atom in nine of ten, but about one magnetic run in fifty ended in another state."}, "notes": ["The moments are spins alone, and a site's is that within a sphere whose radius is about 0.4 of its atom's shortest bond.", "A label such as Ta1 counts that element's sites, in the structure's order.", "The values with spin–orbit coupling rest on a further run, with no atom moved and the spins started along c. All the others leave it out.", "The polarisation is averaged over about 0.1 eV.", "Moments that are too large can reverse the polarisation's sign, as they do in iron.", "In our tests, without rVV10, r²SCAN made most magnetic metals' net moments too large, a few by over half. A weak moment can be several times too large, and even a large one may not be real."], "caution": "Some of these results are doubtful; see the notes after them.", "structure": {"cell": {"a": 10.654, "b": 18.567, "c": 4.881}, "sites": [["Ta", "4g", 0.0661, 0.1213, 0], ["Ta", "4g", 0.2127, 0.9628, 0], ["Ta", "4h", 0.1031, 0.888, 0.5], ["Ta", "4h", 0.1961, 0.0597, 0.5], ["V", "4e", 0, 0, 0.2457], ["Te", "4g", 0.1733, 0.8115, 0], ["Te", "4g", 0.1679, 0.6003, 0], ["Te", "4h", 0.1085, 0.2049, 0.5], ["Te", "4h", 0.1436, 0.4362, 0.5]], "relaxed_in": "r²SCAN+rVV10", "starting_structure": "a guess, made by putting other elements into another crystal's structure, and relaxing or resizing it with learned potentials"}, "values": {"magnetic_order": "ferromagnetic", "kind_of_order_is_decided_in_this_method": false, "net_moment_μB_per_formula_unit": 0.33, "magnetisation_T": 0.016, "site_moments_μB": {"Ta1": 0.05, "Ta2": 0.05, "V": 0.2}, "spin_polarisation_at_fermi_level_percent": 9, "with_spin_orbit": {"sizes_of_spin_moments_μB": {"V": 0.24}, "net_spin_moment_μB_per_formula_unit": 0.36}, "without_it_on_the_same_k_points": {"sizes_of_spin_moments_μB": {"V": 0.25}, "net_spin_moment_μB_per_formula_unit": 0.38}, "list_of_orders": [{"order": "parallel spins (0.1 μB on V)", "energy_meV_per_magnetic_atom": -0.5}, {"order": "spins opposed in all of the V–V pairs at 10.66 Å and half at 10.70 Å", "energy_meV_per_magnetic_atom": -0.2}, {"order": "parallel spins", "energy_meV_per_magnetic_atom": 0}, {"order": "spins opposed in none of the V–V pairs at 10.66 Å and half at 10.70 Å", "energy_meV_per_magnetic_atom": 0.1}]}, "ground_state": {"method": "r²SCAN+rVV10", "program": "dft", "energy_above_hull_meV_per_atom": 1}, "notes_on_the_results": {"notes": ["By their coarse meshes of k-points, the list's energies can be several meV off.", "The magnetic order is undecided, since the lowest states are too close to rank with confidence. One of them has opposed spins and no net moment, and the values are for another. DFT often gives a metal weak moments that the real one lacks, so this one's may not be real.", "No state is clearly lower than this one, of those found from 18 collinear starts. The list's distances and energies, per V, are from rougher runs with fewer k-points, on the structure relaxed from parallel spins. With the two compared states relaxed and with the full k-points, the best other state lies 0.1 meV per V lower. That is so slight that parallel spins are shown by convention. The list leaves out further states, from +0.2 up."]}}